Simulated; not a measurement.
{"property": "ideal shear strength", "host": "GaN", "host_structure": "wurtzite", "load": "shear on (1 0 -1 0) along [-1 2 -1 0]", "guest": "Mn on 1 of 8 Ga sites", "cell": "Ga7MnN8", "series": ["The ideal strength of wurtzite GaN in shear on (1 0 -1 0) along [-1 2 -1 0], with a guest on 1 of 8 Ga sites", "The ideal strength of wurtzite GaN in shear on (1 0 -1 0) along [-1 2 -1 0], by its share of Mn on Ga sites"], "definition": "The crystal's (1 0 -1 0) planes, whose normal is z, are sheared evenly towards [-1 2 -1 0], which is x, with its atoms and the other five stresses relaxed. The guests form an ordered, neutral superlattice, whether or not so much would dissolve. Its planes of guests can set the peak, so a random solution's strength may be quite different. The ideal strength is the first peak of the true stress against the engineering strain, along a path that keeps the cell's periodicity and the symmetry that the load leaves. It is an upper bound for a crystal with no defects, and real ones usually fail far below it.", "method": "r²SCAN, PBEsol and RPBE each relaxed the crystal and followed its own path, in VASP 6.6.1 (a patched build), in a cell of 16 atoms with 576 k-points and Gaussian smearing of 0.1 eV. All values are from plane waves to 600 eV and the PAW datasets Ga_h, Mn_sv_GW and N_GW_new. Stresses were corrected for the basis's Pulay stress. An optimiser of ours relaxed whatever the load's symmetry leaves free, until what was left should change the stress by about 1% or 0.02 GPa, though a point, even the peak, can be some 6% high where the crystal is about to give way. The highest point was then nudged, within that symmetry, and relaxed again more tightly. A fall of under 2% or 0.1 GPa isn't counted as a peak. The peak is the highest calculated point, so its strain can be off by half a step, and its stress can be about 2% low. HSE06 is a single point at r²SCAN's peak, on 18 k-points. Its stress is the slope of its energy along that path, with r²SCAN's change to the finer mesh added, so it only estimates its own peak. The runs had collinear spin, from a moment on the guest. With no load, the cell was also relaxed from a shake, which found nothing over 0.015 eV lower. It was then relaxed with each unlike bond of the guest pulled open by 1 Å, which found nothing over 0.01 eV lower. The pure host's path, on its own usual k-mesh, was tested near its highest stress, and further back if it was unstable there. The test took the phonons by finite displacements (Phonopy), at the 8 wavevectors of a supercell of 32 atoms with 64 k-points, and long waves in every direction from the elastic constants under that stress. It misses instabilities at other wavevectors, and any that has healed by that strain. Wavevectors are in the conventional cell's reciprocal vectors. Gaps are those on the k-mesh. There is no spin–orbit coupling, zero-point motion or temperature.", "known_errors": "Values of this sort haven't been checked against measurements. In a sample of cases, a finer k-mesh with less smearing moved most peaks by under 1%, but several metals' by up to 7%. Where a curve pauses, the mesh can also decide whether that pause counts as the first peak, and so change the value severalfold. Single points in a second code, our DFT code, on the same structures gave most peak stresses within 2%, and all over 1 GPa within 6%. Where PBEsol's peak was estimated in the same way as HSE06's, as a test, it missed that functional's own by 1% at the median, but by over 10% in a few cases. With free carriers the first slope is less certain than the peak. On the finer mesh with less smearing it rose by 6% with B in Si, though it didn't move with Si in AlN.", "peak_stress_GPa": {"r2SCAN": 15.6, "PBEsol": 14.8, "RPBE": 14.9, "HSE06": 15.6}, "agreement": "The methods span 0.8 GPa, or 5% of their mean size.", "strain_at_the_peak_percent": {"r2SCAN": 23.6, "PBEsol": 22.8, "RPBE": 24.5}, "how_the_path_ends": {"r2SCAN, PBEsol and RPBE": "The stress passes through a smooth peak."}, "earlier_instability": "Whether a distortion that the path forbids sets in earlier wasn't tested. In r²SCAN, in the pure host, no tested phonon or long wave is clearly unstable at a strain of 24.5%, where the stress is 98% of its highest.", "pure_host_peak_stress_on_the_same_k_points_GPa": {"r2SCAN": 20.7, "PBEsol": 19.2, "RPBE": 18.6}, "change_from_the_pure_host_percent": {"r2SCAN": -24.5, "PBEsol": -22.7, "RPBE": -19.7}, "agreement_on_the_change": "The methods agree on the sign. They span 4.8 percentage points, or 22% of their mean size.", "unstrained_crystal": {"space_group": "P3m1 (156)", "conventional_cell_to_which_the_indices_refer_as_a_mean_over_the_supercell": {"r2SCAN": {"a_ang": 3.188, "c_ang": 5.23, "gamma": 120.0}, "PBEsol": {"a_ang": 3.19, "c_ang": 5.192, "gamma": 120.0}, "RPBE": {"a_ang": 3.248, "c_ang": 5.302, "gamma": 120.0}}, "volume_that_the_guest_adds_good_to_about_1_r2SCAN_ang3": 1.4, "guest_moment_r2SCAN_muB": 3.64, "structure_r2SCAN": {"cell_ang": [[0.0, 5.23, 0.0], [-3.188, 0.0, 5.522], [6.376, 0.0, 0.0]], "atoms_ang": ["Ga -0.001 2.615 1.841", "N 1.594 2.014 0.920", "N -0.020 4.573 1.852", "Ga 4.782 0.011 0.915", "Ga 3.189 2.615 1.841", "N 4.782 1.966 0.918", "N 3.208 4.573 1.852", "Ga 0.005 0.011 3.684", "Ga -1.594 2.615 4.600", "N 0.002 1.966 3.683", "N -1.594 4.573 4.579", "Ga 3.184 0.011 3.684", "Ga 1.594 2.617 4.602", "N 3.186 1.966 3.683", "N 1.594 4.580 4.602", "Mn 1.594 -0.010 0.920"]}}, "path_r2SCAN": {"columns": ["strain_percent", "stress_GPa", "energy_meV_per_atom", "volume_change_percent", "strain_along_z_percent", "the_Ga–N_bond_that_stretches_most_ang", "gap_eV", "moment_muB_per_cell"], "rows": ["0.0 | 0.0 | 0.0 | 0.0 | 0.0 | 1.951 | 0.0 | 4.0", "1.4 | 1.12 | 0.6 | 0.0 | 0.1 | 1.952 | 0.0 | 4.0", "3.5 | 2.5 | 3.4 | -0.1 | 0.4 | 1.954 | 0.0 | 4.0", "7.0 | 5.25 | 12.9 | -0.3 | 0.9 | 1.961 | 0.0 | 4.0", "10.5 | 8.24 | 29.8 | -0.6 | 1.3 | 1.969 | 0.08 | 4.0", "14.0 | 11.1 | 54.1 | -0.9 | 1.7 | 1.977 | 0.26 | 4.0", "17.5 | 13.4 | 85.1 | -1.4 | 2.2 | 1.989 | 0.32 | 4.0", "21.0 | 15.2 | 121.4 | -2.0 | 2.7 | 2.001 | 0.3 | 4.0", "22.8 | 15.5 | 141.2 | -2.5 | 2.9 | 2.014 | 0.27 | 4.0", "23.6 | 15.6 | 151.5 | -2.7 | 3.0 | 2.022 | 0.24 | 4.0", "24.5 | 15.6 | 161.2 | -2.9 | 3.2 | 2.03 | 0.22 | 4.0", "24.9 | 15.3 | 166.4 | -3.1 | 3.2 | 2.036 | 0.21 | 4.0", "25.4 | 14.9 | 171.5 | -3.3 | 3.2 | 2.044 | 0.2 | 4.0", "26.2 | 13.8 | 181.2 | -3.7 | 3.3 | 2.065 | 0.21 | 4.0", "28.0 | 10.7 | 197.2 | -4.4 | 3.5 | 2.102 | 0.32 | 4.0"]}, "path_PBEsol_strain_percent_and_stress_GPa": "0.0 0.0; 1.4 1.1; 3.5 2.72; 7.0 5.37; 10.5 8.0; 14.0 10.5; 17.5 12.7; 21.0 14.4; 22.8 14.8; 24.5 14.8; 28.0 9.72", "path_RPBE_strain_percent_and_stress_GPa": "0.0 0.0; 1.4 1.06; 3.5 2.61; 7.0 5.15; 10.5 7.71; 14.0 10.1; 17.5 12.3; 21.0 14.0; 24.5 14.9; 26.2 14.6; 28.0 9.91", "at_the_highest_stress_r2SCAN": {"space_group": "P1 (1)", "stresses_xx_yy_zz_yz_xz_xy_GPa_tension_positive": [0.0, 0.01, 0.02, 0.0, 15.6, 0.0], "bonds_in_the_cell_with_their_lengths_unstrained_and_here_ang": ["1 Ga–N: 1.94 to 2.01", "3 Ga–N: 1.95 to 2.02", "1 Ga–N: 1.94 to 2.00", "1 Ga–N: 1.95 to 2.01", "1 Ga–N: 1.95 to 2.00", "1 Mn–N: 2.02 to 2.07", "3 Ga–N: 1.95 to 1.99", "10 more sets", "1 Ga–N: 1.94 to 1.92", "2 Ga–N: 1.95 to 1.92", "1 Ga–N: 1.95 to 1.91"], "structure": {"cell_ang": [[0.055, 5.148, 0.0], [-1.753, -0.047, 5.69], [6.117, 0.0, 0.0]], "atoms_ang": ["Ga 0.485 2.524 1.870", "N 1.974 1.955 0.804", "N 0.443 4.474 1.910", "Ga 4.867 0.004 0.987", "Ga 3.498 2.562 1.956", "N 4.974 1.939 0.896", "N 3.454 4.517 2.078", "Ga 0.869 -0.015 3.721", "Ga -0.479 2.540 4.734", "N 0.998 1.920 3.676", "N -0.592 4.501 4.765", "Ga 3.886 -0.014 3.838", "Ga 2.551 2.543 4.807", "N 4.022 1.922 3.753", "N 2.435 4.493 4.903", "Mn 1.919 -0.119 0.823"]}}, "gaps_there_on_HSE06's_mesh_eV": {"HSE06": 1.71, "r2SCAN": 0.53}, "run_times": ["r²SCAN relaxation of the crystal, in VASP, 2 runs (4 atoms): 76 to 266 s each on 16 vCPUs (AMD EPYC).", "r²SCAN relaxations of the crystal with its guest, in VASP (16 atoms): 1,791 s on 32 vCPUs (Intel Xeon).", "r²SCAN relaxation of the crystal, in VASP, 2 runs (16 atoms): 4,718 to 8,618 s each on 32 vCPUs (AMD EPYC, Intel Xeon).", "r²SCAN relaxations along the path, in VASP, 15 runs (16 atoms): 3,564 to 8,853 s each on 32 vCPUs (AMD EPYC, Intel Xeon).", "r²SCAN relaxations along the path, in VASP, 5 runs (4 atoms): 1,262 to 1,467 s each on 16 vCPUs (AMD EPYC).", "r²SCAN phonons and stiffness of the unstrained crystal, in VASP (32 atoms): 2,977 s on 32 vCPUs (AMD EPYC).", "r²SCAN phonons and stiffness of the strained crystal, in VASP (32 atoms): 3,511 s on 32 vCPUs (Intel Xeon).", "HSE06 single point at the peak, in VASP (16 atoms): 13,254 s on 32 vCPUs (AMD EPYC).", "r²SCAN single point at the peak, in VASP (16 atoms): 148 s on 32 vCPUs (Intel Xeon).", "PBEsol relaxation of the crystal, in VASP (16 atoms): 480 s on 32 vCPUs (AMD EPYC).", "PBEsol relaxations along the path, in VASP, 10 runs (16 atoms): 1,570 to 4,444 s each on 32 vCPUs (AMD EPYC, Intel Xeon).", "PBEsol relaxation of the crystal, in VASP (4 atoms): 56 s on 16 vCPUs (Intel Xeon).", "PBEsol relaxations along the path, in VASP (4 atoms): 1,203 s on 16 vCPUs (AMD EPYC).", "RPBE relaxation of the crystal, in VASP (16 atoms): 588 s on 32 vCPUs (Intel Xeon).", "RPBE relaxations along the path, in VASP, 11 runs (16 atoms): 1,450 to 5,004 s each on 32 vCPUs (AMD EPYC, Intel Xeon).", "RPBE relaxation of the crystal, in VASP (4 atoms): 56 s on 16 vCPUs (AMD EPYC).", "RPBE relaxations along the path, in VASP (4 atoms): 1,207 s on 16 vCPUs (Intel Xeon)."]}